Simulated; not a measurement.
{"subject": "Segregation of Pd to the Σ9 (221)[1-10] symmetric tilt boundary of Cu (fcc)", "series": ["Guests at the Σ9 (221)[1-10] symmetric tilt boundary of Cu (fcc), in which the guest changes", "Pd at the grain boundaries of Cu (fcc), in which the boundary changes", "Pd at the Σ9 (221)[1-10] symmetric tilt boundary of fcc metals, in which the host changes"], "method": "Plane-wave PAW r²SCAN, at a cutoff of 450 eV, with no spin–orbit coupling, zero-point energy or entropy. The periodic cell has 160 sites and one guest for every 0.77 nm² of the boundary, 9.1 Å from its images. Its size is fixed, and its second boundary, whose atoms are held, is 12.2 Å away. The learned potential PET-MAD proposed forms at the boundary from 21 starts. r²SCAN relaxed 6 of those forms, mostly the likeliest to be lowest. The perfect crystal, in a cell of 108 sites, was searched likewise. The starts had the guest both on sites and in holes, and an atom that it replaces goes to the perfect crystal. A guest beside a vacancy wasn't tried, and a large one may lie lower there. Relaxations ran to 0.015 eV/Å, looser than the program's default, on 5 k-points with a Gaussian smearing of 0.25 eV. Each energy is a single point on 31 k-points, at a smearing of 0.15 eV, with a search for lower electronic states, extrapolated to no smearing. In those the program solves a few k-points and interpolates to the rest, which isn't its default, and the search's trials take a coarser mesh. The other cells' meshes are about as dense. The other methods are such single points on r²SCAN's lowest structures, scaled to their own volume of Cu: PBEsol (360 eV, lengths × 0.9964) and RPBE (360 eV, lengths × 1.0269). Neighbours are an element's atoms up to 1.25 times as far as its nearest. A segregation energy is a form's energy less that of the guest's lowest form in the perfect crystal, so a negative one means that the boundary binds it. Whether the guest would dissolve or precipitate isn't tested.", "known_errors": "In our tests on 14 cases in metals, twice the area moved the lowest segregation energy by 0.04 eV on average (6% of the mean size, and at most 0.20 eV), and the change in the work of separation by 0.05 eV on average (5% of the mean size, and at most 0.39 eV). Harder searches on other potentials found a form over 0.05 eV lower, in the bulk or at the boundary, in none of 40 random cases, and on the faces in 1 of 40.", "lab_check": "This sort missed its lab check, of segregation energies in metals. Differences between guests' enthalpies in one metal were off by 0.43 eV, or 139% of their measured size. The median of three of our higher-energy boundaries stood for a polycrystal. Ours is the lowest site's energy at 0 K, while a measurement is made hot, and averages over many sites.", "clean_boundary": {"method": "r²SCAN", "crystal": "fcc", "sigma": 9, "disorientation_deg": 38.94, "energy_J_m2": 0.876, "excess_volume_A": 0.25, "work_of_separation_J_m2": 2.66, "roomiest_hole_radius_A": 1.96, "roomiest_hole_radius_in_the_bulk_A": 1.79, "repeat_in_coincidence_cells": 1, "found_by": "A search of 1,177 trials on interatomic potentials, ranked by the learned PET-MAD, varied the grains' slide, the boundary's number of atoms and its repeat, at the crystal's composition. r²SCAN relaxed the lowest candidates, and this is the lowest of those that ended soundly, or the simplest that ties with it."}, "in_the_perfect_crystal": [{"form": "in place of Cu", "r²SCAN": {"site_without_the_guest": {"neighbours": "12 Cu at a mean 2.53 Å", "Voronoi_volume_A3": 11.4}, "guest_to_neighbours_A": {"Cu": [2.57, 2.57, 2.57, 2.57, 2.57, 2.57, 2.57, 2.57, 2.57, 2.57, 2.57, 2.57]}, "guest_Voronoi_volume_A3": 12.0, "largest_move_of_the_host_A": 0.04, "guest_Bader_charge_e": -0.41}}], "at_the_boundary": [{"form": "in place of Cu, 1.6 Å from the plane", "such_places_per_nm2": 10.43, "r²SCAN": {"site_without_the_guest": {"neighbours": "12 Cu at a mean 2.58 Å", "Voronoi_volume_A3": 12.1}, "guest_to_neighbours_A": {"Cu": [2.53, 2.53, 2.53, 2.54, 2.57, 2.57, 2.63, 2.64, 2.65, 2.65, 2.65, 2.94]}, "guest_Voronoi_volume_A3": 12.9, "largest_move_of_the_host_A": 0.11, "guest_Bader_charge_e": -0.4, "segregation_energy_eV": -0.11}}, {"form": "in place of Cu, 1.1 Å from the plane (the roomiest site)", "such_places_per_nm2": 10.43, "r²SCAN": {"site_without_the_guest": {"neighbours": "10 Cu at a mean 2.50 Å", "Voronoi_volume_A3": 12.4}, "guest_to_neighbours_A": {"Cu": [2.42, 2.52, 2.52, 2.58, 2.58, 2.64, 2.64, 2.65, 2.65, 2.66, 2.88]}, "guest_Voronoi_volume_A3": 13.3, "largest_move_of_the_host_A": 0.17, "guest_Bader_charge_e": -0.34, "segregation_energy_eV": -0.07}}, {"form": "in place of Cu, 2.2 Å from the plane", "such_places_per_nm2": 10.43, "r²SCAN": {"site_without_the_guest": {"neighbours": "11 Cu at a mean 2.52 Å", "Voronoi_volume_A3": 12.0}, "guest_to_neighbours_A": {"Cu": [2.52, 2.52, 2.53, 2.53, 2.56, 2.56, 2.58, 2.59, 2.61, 2.61, 2.62]}, "guest_Voronoi_volume_A3": 12.7, "largest_move_of_the_host_A": 0.11, "guest_Bader_charge_e": -0.4, "segregation_energy_eV": -0.02}}, {"form": "in place of Cu, 3.4 Å from the plane", "such_places_per_nm2": 10.43, "r²SCAN": {"site_without_the_guest": {"neighbours": "12 Cu at a mean 2.54 Å", "Voronoi_volume_A3": 11.5}, "guest_to_neighbours_A": {"Cu": [2.56, 2.56, 2.57, 2.57, 2.57, 2.57, 2.57, 2.59, 2.6, 2.6, 2.6, 2.6]}, "guest_Voronoi_volume_A3": 12.2, "largest_move_of_the_host_A": 0.11, "guest_Bader_charge_e": -0.4, "segregation_energy_eV": -0.01}}, {"form": "in place of Cu, 2.9 Å from the plane (the tightest site)", "such_places_per_nm2": 10.43, "r²SCAN": {"site_without_the_guest": {"neighbours": "12 Cu at a mean 2.52 Å", "Voronoi_volume_A3": 11.3}, "guest_to_neighbours_A": {"Cu": [2.5, 2.55, 2.55, 2.56, 2.57, 2.57, 2.57, 2.57, 2.58, 2.59, 2.59, 2.59]}, "guest_Voronoi_volume_A3": 11.9, "largest_move_of_the_host_A": 0.08, "guest_Bader_charge_e": -0.41, "segregation_energy_eV": 0.03}}, {"form": "in place of Cu, 0.5 Å from the plane", "such_places_per_nm2": 10.43, "r²SCAN": {"site_without_the_guest": {"neighbours": "10 Cu at a mean 2.47 Å", "Voronoi_volume_A3": 11.7}, "guest_to_neighbours_A": {"Cu": [2.44, 2.52, 2.52, 2.54, 2.54, 2.55, 2.55, 2.55, 2.57, 2.57]}, "guest_Voronoi_volume_A3": 12.8, "largest_move_of_the_host_A": 0.12, "guest_Bader_charge_e": -0.43, "segregation_energy_eV": 0.07}}], "lowest_form": {"segregation_energy_eV": {"r²SCAN": -0.11, "PBEsol": -0.09, "RPBE": -0.07}, "agreement": "The methods agree on the sign. In r²SCAN, PBEsol and RPBE the boundary binds the guest. They span 0.04 eV, or 36% of the largest."}, "cohesion": {"method": "The cell is parted at the weakest cut that was found for the clean boundary (others may be as weak) by 13 Å of vacuum, with a dipole correction, and relaxed. The change in the work of separation is the guest's energy on the faces less that in its lowest form at the boundary (Rice and Wang's measure), so a positive one strengthens it and a negative one embrittles it. This is ideal brittle parting, with no plasticity, and it matters only as far as the guest gathers there. r²SCAN relaxed 5 of the potential's forms on the faces.", "lab_check": "This sort passed its lab check, of the sign of a guest's effect on cohesion in metals. Most of those measurements are loose, and the size of the change is unchecked.", "with_the_guest_in_its_lowest_form_on_or_just_under_either_face": {"form": "in place of Cu, 0.4 Å beneath the outermost plane of a face, though open to the vacuum", "r²SCAN": {"site_without_the_guest": {"neighbours": "9 Cu at a mean 2.51 Å"}, "guest_to_neighbours_A": {"Cu": [2.55, 2.55, 2.56, 2.56, 2.57, 2.57, 2.6, 2.61, 2.61]}, "largest_move_of_the_host_A": 0.08, "guest_Bader_charge_e": -0.38, "change_in_work_function_eV": 0.01, "segregation_energy_eV": -0.14}, "change_in_work_of_separation_eV_per_guest": {"r²SCAN": -0.03, "PBEsol": -0.01, "RPBE": -0.02}, "at_this_coverage": {"r²SCAN": {"J_m2": -0.01, "percent_of_the_clean_work": -0.2}}, "agreement": "In r²SCAN, PBEsol and RPBE the value is within 0.05 eV of zero."}, "with_the_guest_left_where_that_cut_finds_it": {"form": "in place of Cu, 0.9 Å beneath the outermost plane of a face, though open to the vacuum", "r²SCAN": {"site_without_the_guest": {"neighbours": "9 Cu at a mean 2.51 Å"}, "guest_to_neighbours_A": {"Cu": [2.55, 2.55, 2.55, 2.55, 2.57, 2.57, 2.61, 2.61, 2.64]}, "largest_move_of_the_host_A": 0.06, "guest_Bader_charge_e": -0.38, "change_in_work_function_eV": 0.01, "segregation_energy_eV": -0.12}, "change_in_work_of_separation_eV_per_guest": {"r²SCAN": -0.01, "PBEsol": 0.01, "RPBE": 0.0}, "at_this_coverage": {"r²SCAN": {"J_m2": 0.0, "percent_of_the_clean_work": -0.1}}, "agreement": "In r²SCAN, PBEsol and RPBE the value is within 0.05 eV of zero."}}, "structure": {"about": "The lowest form at the boundary, relaxed in r²SCAN, in Å, from the guest outwards. The boundary is normal to z.", "cell": [[5.057, 7.585, 0.0], [-5.057, 7.585, 0.0], [0.0, 0.0, 24.346]], "atoms": "Pd 0.00 0.00 0.00; Cu 1.29 -2.04 -0.77; Cu -1.29 -2.04 -0.77; Cu 1.29 0.58 2.10; Cu -1.31 0.58 2.10; Cu 2.57 0.06 -0.03; Cu -2.57 0.06 -0.04; Cu -1.27 2.26 0.44; Cu 1.28 2.26 0.44; Cu -0.01 -0.76 -2.53; Cu 1.26 1.34 -1.90; Cu -1.27 1.34 -1.90; Cu -0.01 -1.48 2.53; Cu 0.00 -3.25 0.95; Cu 2.52 -0.74 -2.50; Cu -2.53 -0.74 -2.50; Cu 0.00 3.48 -1.37; Cu 2.52 -1.51 2.54; Cu -2.54 -1.51 2.54; Cu -0.01 1.86 3.75; Cu -2.53 -3.28 0.96; Cu 2.54 -3.28 0.96; Cu 0.00 -4.11 -1.38; Cu 3.79 0.55 2.06; Cu -3.81 0.55 2.06; Cu 0.00 4.29 0.96; Cu 1.26 -2.84 -3.15; Cu -1.27 -2.85 -3.15; Cu 3.79 1.34 -1.89; Cu -3.80 1.34 -1.89; Cu 1.25 0.52 -4.29; Cu -1.28 0.52 -4.29; Cu 2.52 3.47 -1.37; Cu -2.52 3.47 -1.37; Cu -0.01 2.63 -3.70; Cu 1.25 -0.27 4.38; Cu -1.28 -0.27 4.38; Cu 2.53 1.86 3.75; Cu -2.55 1.86 3.75; Cu 1.25 -3.67 3.06; Cu -1.26 -3.67 3.06; Cu 1.26 3.90 3.07; Cu -1.27 3.90 3.07; Cu -0.01 -1.57 -4.92; Cu 2.52 2.62 -3.70; Cu -2.54 2.62 -3.70; Cu -0.01 -2.40 4.88; Cu -1.25 -5.32 0.45; Cu 1.26 -5.32 0.45; Cu 2.51 -1.57 -4.91; Cu 3.78 0.52 -4.28; Cu -2.54 -1.57 -4.91; Cu -3.80 0.52 -4.28; Cu 1.25 5.60 -0.73; Cu -1.26 5.60 -0.73; Cu 3.78 -0.27 4.36; Cu -3.80 -0.27 4.36; Cu 1.26 4.75 -3.13; Cu -1.27 4.75 -3.13; Cu 2.52 -2.40 4.89; Cu -2.54 -2.40 4.89; Cu -0.01 -4.97 -3.70; Cu -0.02 1.00 6.14; Cu -0.02 1.79 -6.06; Cu 1.25 3.09 5.51; Cu -1.28 3.10 5.51; Cu -0.01 6.07 2.54; Cu 2.52 1.00 6.13; Cu -2.55 1.00 6.13; Cu 1.25 -3.68 -5.49; Cu -1.28 -3.68 -5.49; Cu 2.51 1.79 -6.06; Cu -2.55 1.79 -6.06; Cu 1.25 -0.30 -6.69; Cu -1.28 -0.30 -6.69; Cu -0.01 -5.73 3.74; Cu 1.25 3.91 -5.49; Cu -1.28 3.91 -5.49; Cu 1.25 -1.13 6.70; Cu -1.28 -1.13 6.70; Cu -0.01 5.18 4.89; Cu 1.25 -4.49 5.50; Cu -1.27 -4.49 5.51; Cu -0.01 6.84 -2.49; Cu 0.00 -7.51 -0.04; Cu -0.02 -2.39 -7.29; Cu 3.77 -0.30 -6.69; Cu -3.81 -0.30 -6.69; Cu -0.01 6.02 -4.91; Cu 3.78 -1.13 6.69; Cu -3.81 -1.13 6.69; Cu -0.02 -3.24 7.28; Cu 2.51 -2.39 -7.29; Cu -2.55 -2.39 -7.29; Cu 1.25 2.26 7.91; Cu -1.28 2.26 7.91; Cu 2.51 -3.24 7.28; Cu -2.54 -3.24 7.28; Cu -0.02 -5.80 -6.06; Cu -0.02 4.35 7.28; Cu 1.24 3.06 -7.82; Cu -0.02 0.14 8.49; Cu -1.29 3.06 -7.82; Cu -0.02 0.95 -8.46; Cu 2.51 0.14 8.49; Cu -2.55 0.14 8.49; Cu 2.50 0.95 -8.46; Cu -2.55 0.95 -8.46; Cu -0.02 5.19 -7.29; Cu -0.02 -6.59 6.13; Cu 1.24 -4.53 -7.82; Cu -1.28 -4.53 -7.82; Cu 1.24 -1.10 -9.12; Cu -1.29 -1.10 -9.12; Cu 1.24 -1.98 9.06; Cu -1.28 -1.98 9.06; Cu 1.24 -5.33 7.91; Cu -1.28 -5.33 7.91; Cu 3.76 -1.10 -9.12; Cu -3.82 -1.10 -9.12; Cu -0.03 -3.28 -9.62; Cu -0.02 3.51 9.69; Cu 1.24 2.26 -10.13; Cu -1.29 2.26 -10.13; Cu 1.24 1.42 10.29; Cu -1.29 1.42 10.29; Cu 2.50 -3.28 -9.62; Cu -2.56 -3.28 -9.62; Cu -0.02 -4.07 9.69; Cu -0.03 4.31 -9.62; Cu 2.51 3.51 9.69; Cu -2.55 3.51 9.69; Cu 1.24 5.60 9.06; Cu -1.28 5.60 9.06; Cu -0.02 -6.64 -8.46; Cu -0.02 -0.72 10.82; Cu 3.77 1.42 10.29; Cu -3.82 1.42 10.29; Cu 2.50 -0.72 10.82; Cu -2.55 -0.72 10.82; Cu -0.02 -7.44 8.48; Cu -0.03 -1.53 -11.22; Cu 1.24 -5.32 -10.13; Cu -1.29 -5.32 -10.13; Cu 2.50 -1.53 -11.22; Cu -2.56 -1.53 -11.22; Cu 1.24 0.52 -11.72; Cu -1.29 0.52 -11.72; Cu 1.24 -2.84 11.46; Cu -1.29 -2.84 11.46; Cu 3.76 0.52 -11.72; Cu -3.82 0.52 -11.72; Cu -0.03 2.69 12.12; Cu 1.24 4.75 11.46; Cu -1.29 4.75 11.46; Cu 2.50 2.69 12.12; Cu -2.56 2.69 12.12; Cu -0.03 6.05 -11.22; Cu -0.02 6.87 10.82; Cu -0.03 -4.90 12.12"}, "run_times": ["relaxations with the learned potential PET-MAD, which propose the guest's sites, 3 runs (108 to 160 atoms): 98 to 306 s each on 16 vCPUs (AMD EPYC, Intel Xeon).", "r²SCAN relaxation, 5 runs (108 to 160 atoms): 95 to 581 s each on 8 vCPUs (AMD EPYC, Intel Xeon).", "r²SCAN single point, with a search for lower electronic states, in the DFT code, 8 runs (108 to 160 atoms): 354 to 1,697 s each on 16 vCPUs (AMD EPYC, Intel Xeon).", "PBEsol stresses of the perfect crystal, for its lattice, in the DFT code (1 atoms): 4 s on 16 vCPUs (AMD EPYC).", "PBEsol single point, with a search for lower electronic states, in the DFT code, 2 runs (108 atoms): 319 to 755 s each on 8 vCPUs (AMD EPYC, AMD EPYC 9755).", "RPBE stresses of the perfect crystal, for its lattice, in the DFT code (1 atoms): 5 s on 16 vCPUs (AMD EPYC).", "RPBE single point, with a search for lower electronic states, in the DFT code, 2 runs (108 atoms): 466 to 731 s each on 8 vCPUs (AMD EPYC, Intel Xeon).", "r²SCAN relaxation, 8 runs (160 atoms): 137 to 336 s each on 16 vCPUs (AMD EPYC, AMD EPYC 9755, Intel Xeon).", "r²SCAN single point, with a search for lower electronic states, in the DFT code, 2 runs (160 atoms): 53 to 70 s each on one H200.", "PBEsol single point, with a search for lower electronic states, in the DFT code, 3 runs (160 atoms): 30 to 35 s each on one H100.", "PBEsol single point, with a search for lower electronic states, in the DFT code, 2 runs (160 atoms): 25 to 33 s each on one H200.", "RPBE single point, with a search for lower electronic states, in the DFT code, 3 runs (160 atoms): 27 to 44 s each on one H100.", "RPBE single point, with a search for lower electronic states, in the DFT code, 2 runs (160 atoms): 28 to 38 s each on one H200.", "r²SCAN relaxation (160 atoms): 14 s on one H200.", "r²SCAN relaxation, 5 runs (160 atoms): 13 to 18 s each on one H100.", "r²SCAN single point, with a search for lower electronic states, in the DFT code, 3 runs (160 atoms): 74 to 75 s each on one H100."]}